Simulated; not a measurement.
{"formula": "MnPd8Au2", "space_group": "C2/m", "property": "Bader charges", "method": {"name": "r²SCAN, with Bader's analysis of the density", "program": "our DFT code", "known_error": "In our tests on over 100 crystals, our DFT code's and VASP's mean charges of an element differed by 0.01 e in the median, and by about 0.3 e at most, in perchlorates, where our DFT code's match a calculation with all the electrons."}, "notes": ["Sites are numbered by element in the order of the structure's list, and are given only where an element's atoms differ by 0.05 e or more.", "A Bader charge is not an oxidation state: in a salt it's usually smaller, and in an alloy it also counts how the atoms share the space.", "Our own script averages the atoms' charges, and gives any maximum of the density on a bond between two like atoms of a non-metal or metalloid to those atoms.", "Electrons between the atoms, as in an electride, count as an atom's unless the density has a maximum there.", "The values leave out spin–orbit coupling.", "The remaining notes are on the crystal's structure and ground state.", "r²SCAN can give a metal moments that are too large, or that the real one lacks, and can choose the wrong order."], "structure": {"cell": {"a": 14.225, "b": 3.946, "c": 6.256, "beta": 105.55}, "sites": [["Mn", "2a", 0, 0, 0], ["Pd", "4i", 0.0882, 0, 0.4464], ["Pd", "4i", 0.1787, 0, 0.9097], ["Pd", "4i", 0.3675, 0, 0.8262], ["Pd", "4i", 0.4563, 0, 0.2714], ["Au", "4i", 0.2745, 0, 0.3612]], "relaxed_in": "r²SCAN", "starting_structure": "a guess, made by putting other elements into another crystal's structure, and relaxing or resizing it with learned potentials"}, "values": {"mean_charges_e": {"Mn": 0.98, "Pd": -0.09, "Au": -0.14}, "charges_of_unlike_sites_e": {"Pd1": -0.05, "Pd2": -0.05, "Pd3": -0.11, "Pd4": -0.13}, "mean_basin_volumes_Å3": {"Mn": 10.8, "Pd": 15.5, "Au": 17.2}}, "ground_state": {"method": "r²SCAN", "program": "our DFT code", "energy_above_hull_meV_per_atom": 2, "magnetic_order": "ferromagnetic"}, "run_times": {"this_property": ["Our DFT code, r²SCAN single point with Bader charges (11 atoms, 588 k-points, spin-polarised): 69 s on 16 vCPUs (AMD EPYC)."]}}